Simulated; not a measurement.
{"formula": "Fr5HF4", "space_group": "I4/m", "property": "Bader charges", "method": {"name": "r²SCAN+rVV10, with Bader's analysis of the density", "program": "our DFT code", "known_error": "In our tests on over 100 crystals, our DFT code's and VASP's mean charges of an element differed by 0.01 e in the median, and by about 0.3 e at most, in perchlorates, where our DFT code's match a calculation with all the electrons."}, "notes": ["A Bader charge is not an oxidation state: in a salt it's usually smaller, and in an alloy it also counts how the atoms share the space.", "Our own script averages the atoms' charges, and gives any maximum of the density on a bond between two like atoms of a non-metal or metalloid to those atoms.", "The values leave out spin–orbit coupling.", "The remaining notes are on the crystal's structure and ground state.", "Nearly all the compounds of Fr from which the hull is built are copies of like elements' compounds, so a missing competing phase is likelier than usual.", "The gap in r²SCAN+rVV10 is typically 20 to 30% too narrow, by our tests."], "values": {"mean_charges_e": {"Fr": 0.87, "H": -0.75, "F": -0.9}, "mean_basin_volumes_Å3": {"Fr": 40.3, "H": 16.7, "F": 17.7}}, "structure": {"cell": {"a": 9.706, "c": 6.138}, "sites": [["Fr", "2a", 0, 0, 0], ["Fr", "8h", 0.194, 0.3966, 0], ["H", "2b", 0, 0, 0.5], ["F", "8h", 0.1031, 0.7004, 0]], "relaxed_in": "r²SCAN+rVV10", "starting_structure": "a guess, made by putting other elements into another crystal's structure, with its cell estimated from like compounds, by learned potentials and a fit to DFT's volumes"}, "ground_state": {"method": "r²SCAN+rVV10", "program": "our DFT code", "energy_above_hull_meV_per_atom": 1, "magnetic_order": "none"}, "run_times": {"this_property": ["Our DFT code, r²SCAN+rVV10 single point with Bader charges (10 atoms, 160 k-points): 45 s on 4 vCPUs (Intel Xeon)."]}}